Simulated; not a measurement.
{"property": "nucleation of a metal on a surface: a small cluster", "metal": "Co", "atoms": 3, "substrate": "Si(111), with one H on each top Si atom", "series": ["Co clusters on Si(111), with one H on each top Si atom, by the number of atoms", "Clusters of 3 atoms on Si(111), with one H on each top Si atom, by the metal", "Clusters of 3 Co atoms, by the substrate"], "slab": "The slab was cut from the bulk crystal, with 3 bilayers and an H-capped back. The lowest bilayer and its H are held. Its cell has 72 atoms.", "method": "Plane-wave PAW DFT, with a dipole correction, a 2×2 k-mesh and 0.03 eV of Gaussian smearing, from which the energies are extrapolated to none. r²SCAN+rVV10 (cutoff 510 eV) chose the structures. PBEsol (510 eV) and rev-vdW-DF2 (510 eV) relaxed those again wherever they give a value, with no wider search. All are on r²SCAN+rVV10's lattice. In the DFT code each final energy had a search for lower electronic states with collinear spins, which doesn't try every magnetic order. There is no spin–orbit, zero-point or thermal term, and no vibrations were calculated. The free atom is in each method's lowest state, which needn't be the real atom's.", "search": "The learned potentials PET-MAD-S v1.6.0 and PET-OMat-S v1.0.0 (with D3) and a third one relaxed 594 random, grown and altered starts, some of them as deep as the lone adatom, and any that split or came within 4.3 Å of its periodic image was dropped. r²SCAN+rVV10 at 450 eV on a 1×1 k-mesh shifted off Γ began to relax 12 of their low structures, and went on with 5, of which 2 had the full settings. A potential also chose some of the relaxations' steps, but every structure here ends on DFT's own forces (at most 0.06 eV/Å, or 0.08 in the other relaxed methods).", "definitions": "On the learned potentials most of this metal's clusters break bonds of this surface, so flat and heaped ones aren't compared. The energies are of the lowest structure that was met by relaxing clusters onto the surface, and include any reaction, so the binding against free atoms is only a lower bound. A positive binding is a gain.", "known_errors": "This method missed our own marks against measurements. In r²SCAN+rVV10, dimers' binding on metals had a median error of 47% (0.09 eV; always guessing the measured median gives 34%), too strong in 6 of 14, with the right sign in 10 of 11 changes over 0.1 eV. Lone atoms' binding, nearly all on metals, had a median error of 26% (0.53 eV; always guessing the measured median gives 15%), too strong in 21 of 26, with the right sign in 48 of 62 changes over 0.1 eV. Whether the flat cluster of six is the lower gave the observed wetting in 50 of 59 pairs, and wrongly said 'wets' in 9 and 'does not wet' in 0, while guessing that metals alone are wetted gets 50. No nitride, silica or passivated face was among these. A search of twice the effort from another seed, on 5 random pairs of this sort, ended over 0.1 eV lower for 3 of 10 structures and as much higher for 1 (by at most 0.6 eV, or 4% of that one's binding against free atoms).", "doubts": ["Some of these results are doubtful; see the notes after them."], "energies_eV": {"binding per atom, against lone adatoms": {"r²SCAN+rVV10": 0.37, "PBEsol": 0.46, "rev-vdW-DF2": 0.57}, "energy per atom over the bulk metal": {"r²SCAN+rVV10": 1.28, "PBEsol": 0.73, "rev-vdW-DF2": 1.02}, "binding per atom, against free atoms": {"r²SCAN+rVV10": 3.61, "PBEsol": 5.09, "rev-vdW-DF2": 4.15}}, "agreement_on_the_sign": {"binding per atom, against lone adatoms": "all 3 methods agree"}, "structures_in_r²SCAN+rVV10": {"surface_cell_ang": [[11.53, 0.0], [-5.77, 9.99]], "lowest": {"shape": "planar", "raised_atoms": 0, "distances_between_neighbours_ang": [2.7, 2.7], "each_atom's_nearest_in_the_slab_ang": ["Si 2.36, Si 2.41, Si 2.42, Si 2.43, Si 2.58, Si 2.58", "Si 2.26, Si 2.33, Si 2.43, Si 2.48, Si 2.51, Si 2.51", "Si 2.26, Si 2.33, Si 2.42, Si 2.48, Si 2.50, Si 2.53"], "heights_over_the_clean_slab's_highest_atom_but_H_ang": [-1.49, -2.61, -2.62], "largest_move_of_a_slab_atom_but_H_ang": 0.37, "atoms'_Hirshfeld_moments_muB": [0.9, 0.9, 0.9], "moment_of_the_cell_muB": 3.0, "highest_filled_and_lowest_empty_level_on_the_mesh_from_the_vacuum_eV": [-4.16, -4.0], "binding_within_the_cluster_lifted_off_and_frozen_eV": 2.91, "binding_of_that_frozen_cluster_to_the_slab_eV": 7.92, "distance_to_its_periodic_image_ang": 7.9, "atoms_from_its_middle_ang": ["Co -0.94 0.55 0.75", "Co -0.44 -1.86 -0.37", "Co 1.38 1.31 -0.38"], "nearest_slab_atoms_ang": ["Si 1.39 -0.81 -1.17", "Si 3.16 2.72 -0.90", "Si -0.78 -4.10 -0.90", "Si 1.07 -0.61 1.15", "Si -0.62 0.36 -1.62", "Si -0.89 2.83 1.57", "Si 3.24 0.48 -1.70", "Si 1.20 -3.05 -1.70", "Si -2.89 -0.64 1.57", "Si -0.72 2.62 -0.76", "Si -2.63 -0.70 -0.76", "Si -0.90 -1.67 2.09", "Si 1.00 1.61 2.10", "Si -2.77 1.60 2.29", "Si 1.19 3.75 -1.65", "Si -2.65 -2.91 -1.65", "Si -0.83 -3.95 1.44", "Si 3.00 2.70 1.44"]}}, "lone_adatom": {"binding_against_the_free_atom_eV": {"r²SCAN+rVV10": 3.24, "PBEsol": 4.63, "rev-vdW-DF2": 3.57}, "in_r²SCAN+rVV10": {"each_atom's_nearest_in_the_slab_ang": ["Si 2.36, Si 2.39, Si 2.40, Si 2.42, Si 2.61, Si 2.62"], "heights_over_the_clean_slab's_highest_atom_but_H_ang": [-1.49], "largest_move_of_a_slab_atom_but_H_ang": 0.08, "atoms'_Hirshfeld_moments_muB": [1.0], "moment_of_the_cell_muB": 1.0, "highest_filled_and_lowest_empty_level_on_the_mesh_from_the_vacuum_eV": [-4.12, -3.76]}}, "free_atom's_unpaired_electrons": {"r²SCAN+rVV10": 3.0, "PBEsol": 3.0, "rev-vdW-DF2": 3.0, "HSE06+D3(BJ)": 3.0}, "bulk_metal_cohesive_energy_eV": {"r²SCAN+rVV10": 4.89, "PBEsol": 5.82, "rev-vdW-DF2": 5.17}, "fcc_Co_over_the_hcp_that_is_the_reference_eV": {"r²SCAN+rVV10": -0.04, "PBEsol": 0.02, "rev-vdW-DF2": 0.02}, "clean_slab_in_r²SCAN+rVV10": {"band_edges_from_the_vacuum_on_a_3x3_mesh_through_Gamma_eV": [-4.92, -3.63]}, "other_runs": "Those of the lone adatom, the clean slab and the other references are in this pair's record of two atoms, and each smaller cluster's in its own.", "notes_on_the_results": {"doubts": ["The lone adatom lies 1.5 Å below the slab's highest atom but H, and so in the surface or a hollow of it.", "An atom of the lowest cluster of 2 lies 3.0 Å below the slab's highest atom but H, and so in the surface or a hollow of it.", "An atom of the lowest cluster lies 2.6 Å below the slab's highest atom but H, and so in the surface or a hollow of it.", "The cluster that the energies use lies wholly beneath the slab's top layer, so they say nothing of how the metal binds to this surface or wets it.", "On the learned potentials, bonds of the slab parted under 94% of the clusters of four that were let down on it. Such structures are many, so a lower one may well have been missed, for the lone adatom too."]}, "run_times": ["relaxations with a learned potential, and not DFT, 2 runs (75 atoms): 7 to 10 s each on one shared H100.", "search for a cluster's structures on the learned potential PET-MAD-S v1.6.0 (75 atoms): 794 s on 8 vCPUs (Intel Xeon).", "search for a cluster's structures on the learned potential PET-OMat-S v1.0.0 (75 atoms): 468 s on 8 vCPUs (Intel Xeon).", "r²SCAN+rVV10 points of a first look at a cluster, in the DFT code, 5 runs (75 atoms): 66 to 126 s each on 8 vCPUs (AMD EPYC).", "r²SCAN+rVV10 points of a first look at a cluster (first steps chosen on PET-MAD-S v1.6.0, corrected to them), in the DFT code, 3 runs (75 atoms): 84 to 164 s each on 8 vCPUs (AMD EPYC).", "r²SCAN+rVV10 points of a first look at a cluster (first steps chosen on PET-OMat-S v1.0.0, corrected to them), in the DFT code, 4 runs (75 atoms): 73 to 111 s each on 8 vCPUs (AMD EPYC).", "r²SCAN+rVV10 points that relax a cluster (first steps chosen on PET-MAD-S v1.6.0, corrected to them), in the DFT code (75 atoms): 106 s on 8 vCPUs (AMD EPYC).", "r²SCAN+rVV10 points that relax a cluster, in the DFT code (75 atoms): 122 s on 8 vCPUs (AMD EPYC).", "r²SCAN+rVV10 points that relax a cluster (first steps chosen on PET-OMat-S v1.0.0, corrected to them), in the DFT code, 3 runs (75 atoms): 73 to 177 s each on 8 vCPUs (AMD EPYC, Intel Xeon).", "r²SCAN+rVV10 points that relax a cluster, with the search for lower states (first steps chosen on PET-MAD-S v1.6.0, corrected to them), in the DFT code (75 atoms): 1,074 s on 16 vCPUs (AMD EPYC).", "search for a cluster's structures at the lone adatom's depth, on the learned potential PET-MAD-S v1.6.0 (75 atoms): 138 s on 16 vCPUs (AMD EPYC).", "search for a cluster's structures at the lone adatom's depth, on the learned potential PET-OMat-S v1.0.0 (75 atoms): 60 s on 16 vCPUs (Intel Xeon).", "r²SCAN+rVV10 points that relax a cluster, with the search for lower states (first steps chosen on PET-OMat-S v1.0.0, corrected to them), in the DFT code (75 atoms): 314 s on 16 vCPUs (AMD EPYC).", "PBEsol points that relax a cluster, with the search for lower states (first steps chosen on PET-OMat-S v1.0.0, corrected to them), in the DFT code (75 atoms): 358 s on 16 vCPUs (Intel Xeon).", "rev-vdW-DF2 points that relax a cluster, with the search for lower states (first steps chosen on PET-OMat-S v1.0.0, corrected to them), in the DFT code (75 atoms): 300 s on 16 vCPUs (AMD EPYC).", "r²SCAN+rVV10 single points of a cluster lifted off its slab, with the search for lower states, in the DFT code (3 atoms): 1,852 s on 8 vCPUs (Intel Xeon)."]}